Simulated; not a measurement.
{"series": "Guests in NbO-type WN, on the W site", "what_changes": "the guest", "about": "These values are gathered from the members' own records, and the series may have further members that aren't given here. A pair of members is compared in the methods that have both. The methods disagree on it if two put it in opposite orders, each by more than any stated margin, and it's otherwise too close to tell if one is within that margin. Signs are counted likewise. A percentage is null where the mean size is within the margin. Agreement between methods doesn't show that they're right.", "quantities": [{"quantity": "the solution energy from the guest's element, with the replaced atom going to its own pure element, in eV", "methods_and_checks": ["Calculated in the DFT code at 0 K, at r²SCAN's structures, which began from a learned potential's search. The other methods are single points. These solution energies haven't been checked against measurements."], "members": [{"member": "Li", "r²SCAN": 1.56, "PBEsol": 1.81, "RPBE": 1.39, "optB86b-vdW": 1.6}, {"member": "Be", "r²SCAN": 2.03, "PBEsol": 2.11, "RPBE": 1.82, "optB86b-vdW": 1.96}, {"member": "Na", "r²SCAN": 3.48, "PBEsol": 3.9, "RPBE": 3.52, "optB86b-vdW": 3.58}, {"member": "Mg", "r²SCAN": 1.12, "PBEsol": 1.41, "RPBE": 1.16, "optB86b-vdW": 1.19}, {"member": "Al", "r²SCAN": 0.63, "PBEsol": 0.75, "RPBE": 0.68, "optB86b-vdW": 0.65}, {"member": "Si", "r²SCAN": 2.49, "PBEsol": 2.15, "RPBE": 2.4, "optB86b-vdW": 2.34}, {"member": "K", "r²SCAN": 7.59, "PBEsol": 7.69, "RPBE": 7.53, "optB86b-vdW": 7.3}, {"member": "Ca", "r²SCAN": 2.51, "PBEsol": 2.7, "RPBE": 2.57, "optB86b-vdW": 2.39}, {"member": "Sc", "r²SCAN": -0.82, "PBEsol": -0.58, "RPBE": -0.65, "optB86b-vdW": -0.74}, {"member": "Ti", "r²SCAN": -1.51, "PBEsol": -1.34, "RPBE": -1.35, "optB86b-vdW": -1.4}, {"member": "V", "r²SCAN": -0.71, "PBEsol": -0.61, "RPBE": -0.63, "optB86b-vdW": -0.63}, {"member": "Cr", "r²SCAN": 0.5, "PBEsol": 0.54, "RPBE": 0.45, "optB86b-vdW": 0.49}, {"member": "Mn", "r²SCAN": 0.92, "PBEsol": 0.94, "RPBE": 0.84, "optB86b-vdW": 0.88}, {"member": "Fe", "r²SCAN": 1.72, "PBEsol": 1.76, "RPBE": 1.62, "optB86b-vdW": 1.7}, {"member": "Co", "r²SCAN": 2.05, "PBEsol": 2.23, "RPBE": 1.99, "optB86b-vdW": 2.14}, {"member": "Ni", "r²SCAN": 2.27, "PBEsol": 2.58, "RPBE": 2.31, "optB86b-vdW": 2.48}, {"member": "Cu", "r²SCAN": 3.07, "PBEsol": 3.21, "RPBE": 2.94, "optB86b-vdW": 3.11}, {"member": "Zn", "r²SCAN": 2.7, "PBEsol": 2.85, "RPBE": 2.68, "optB86b-vdW": 2.77}, {"member": "Ga", "r²SCAN": 2.72, "PBEsol": 2.73, "RPBE": 2.71, "optB86b-vdW": 2.75}, {"member": "Ge", "r²SCAN": 4.13, "PBEsol": 3.8, "RPBE": 3.84, "optB86b-vdW": 3.87}, {"member": "Y", "r²SCAN": 1.09, "PBEsol": 1.28, "RPBE": 1.1, "optB86b-vdW": 1.06}, {"member": "Zr", "r²SCAN": -0.87, "PBEsol": -0.71, "RPBE": -0.8, "optB86b-vdW": -0.81}, {"member": "Nb", "r²SCAN": -0.9, "PBEsol": -0.79, "RPBE": -0.83, "optB86b-vdW": -0.82}, {"member": "Mo", "r²SCAN": 0.0, "PBEsol": -0.04, "RPBE": -0.02, "optB86b-vdW": -0.03}, {"member": "Ru", "r²SCAN": 1.39, "PBEsol": 1.45, "RPBE": 1.39, "optB86b-vdW": 1.44}, {"member": "Rh", "r²SCAN": 2.02, "PBEsol": 2.16, "RPBE": 2.04, "optB86b-vdW": 2.13}, {"member": "Pd", "r²SCAN": 3.36, "PBEsol": 3.32, "RPBE": 3.2, "optB86b-vdW": 3.3}, {"member": "Ag", "r²SCAN": 4.65, "PBEsol": 4.66, "RPBE": 4.47, "optB86b-vdW": 4.59}, {"member": "Cd", "r²SCAN": 4.25, "PBEsol": 4.35, "RPBE": 4.24, "optB86b-vdW": 4.27}, {"member": "In", "r²SCAN": 3.83, "PBEsol": 3.98, "RPBE": 3.96, "optB86b-vdW": 3.96}, {"member": "Sn", "r²SCAN": 4.16, "PBEsol": 4.13, "RPBE": 4.15, "optB86b-vdW": 4.18}, {"member": "Sb", "r²SCAN": 5.16, "PBEsol": 4.9, "RPBE": 4.9, "optB86b-vdW": 4.97}, {"member": "La", "r²SCAN": 4.18, "PBEsol": 4.12, "RPBE": 3.85, "optB86b-vdW": 3.89}, {"member": "Hf", "r²SCAN": -1.11, "PBEsol": -0.9, "RPBE": -0.93, "optB86b-vdW": -0.99}, {"member": "Ta", "r²SCAN": -1.09, "PBEsol": -0.95, "RPBE": -0.98, "optB86b-vdW": -0.98}, {"member": "Re", "r²SCAN": 0.72, "PBEsol": 0.73, "RPBE": 0.72, "optB86b-vdW": 0.75}, {"member": "Os", "r²SCAN": 1.7, "PBEsol": 1.75, "RPBE": 1.69, "optB86b-vdW": 1.74}, {"member": "Ir", "r²SCAN": 2.11, "PBEsol": 2.22, "RPBE": 2.13, "optB86b-vdW": 2.21}, {"member": "Pt", "r²SCAN": 3.24, "PBEsol": 3.16, "RPBE": 3.14, "optB86b-vdW": 3.19}, {"member": "Au", "r²SCAN": 5.24, "PBEsol": 5.13, "RPBE": 4.96, "optB86b-vdW": 5.1}, {"member": "Bi", "r²SCAN": 6.62, "PBEsol": 6.33, "RPBE": 6.21, "optB86b-vdW": 6.28}], "agreement": {"margin": 0.05, "PBEsol against r²SCAN": {"on_each_member's_sign": {"agree": 40, "disagree": 0, "too_close_to_tell": 1}, "on_each_pair's_order": {"agree": 792, "disagree": 6, "too_close_to_tell": 22}, "mean_difference": 0.0661, "mean_absolute_difference_as_percent_of_the_mean_size": 5.7, "mean_absolute_difference_in_changes_between_members_as_percent_of_their_mean_size": 7.3}, "RPBE against r²SCAN": {"on_each_member's_sign": {"agree": 40, "disagree": 0, "too_close_to_tell": 1}, "on_each_pair's_order": {"agree": 802, "disagree": 2, "too_close_to_tell": 16}, "mean_difference": -0.0437, "mean_absolute_difference_as_percent_of_the_mean_size": 4.2, "mean_absolute_difference_in_changes_between_members_as_percent_of_their_mean_size": 6.3}, "optB86b-vdW against r²SCAN": {"on_each_member's_sign": {"agree": 40, "disagree": 0, "too_close_to_tell": 1}, "on_each_pair's_order": {"agree": 803, "disagree": 4, "too_close_to_tell": 13}, "mean_difference": -0.00829, "mean_absolute_difference_as_percent_of_the_mean_size": 3.9, "mean_absolute_difference_in_changes_between_members_as_percent_of_their_mean_size": 5.6}}}]}